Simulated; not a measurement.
{"material": "Pm-3m MgAg(110) on F-43m ZnSe(110)", "family": "metals on semiconductors and insulators", "design": {"substrate": "ZnSe", "film": "MgAg", "fit": 1}, "method": "One abrupt interface between two stoichiometric slabs in vacuum, at 0 K, with the film strained to the substrate. Indices are on the axes of each space group's standard setting. Each crystal was relaxed beforehand in r²SCAN+rVV10 in VASP. The learned potential PET-MAD ranked its faces and endings, and with D3 chose the arrangement, and but for magnetic metals and some other magnets set the film's thinning and inner displacements and each slab's far face, which DFT holds as they are. r²SCAN+rVV10 in our DFT code (PAW, 480 eV, dipole correction) relaxed up to 6 Å on each side of the interface, and the same atoms of each slab alone, for up to three pairs of endings. The values are those of the pair with the highest work of separation less the cost of its two cuts, which is the potential's less what the bare slabs gain in DFT. Band edges are those of the unstrained bulk crystals in HSE06, plus any spin–orbit shift from r²SCAN in VASP, lined up by the atoms' potentials in each slab's middle, and followed to the interface along any field there.", "check_against_measurements": {"summary": "The barriers were compared with published measurements on 249 pairs, whatever face was measured and with a pair's two barriers related by its measured gap, and were 0.45 eV off for electrons and 0.53 for holes (root mean square), with the largest misses on wide gaps. Their differences between two substrates under one metal beat predicting none, though for electrons only narrowly without the gaps of over 5 eV, but those between two metals on one substrate didn't: they were 0.44 eV off against 0.38, though 70% of those measured at 0.2 eV or more had the right sign. The works were compared with those of 62 pairs, mostly from liquid drops on ceramics or glass and then raised by 28% (the median by which the solid metals' calculated surface energies exceed their liquids' measured surface tensions), and were 0.76 J/m² too high on average, most of all on nitrides, SiC and diamond, and their differences were worse than predicting none (1.04 against 0.54 J/m²). The dipole is unchecked. Where two metals' barriers were calculated to differ by 0.65 eV or more, the measured difference was typically a third of that, so a ranking of metals is the calculation's, and may not hold in real contacts. The 25 electron barriers that were calculated at 0.6 eV or less, with 1.5 eV or more for holes, were 0.5 eV too low on average. About a fifth of the library was added after this comparison: most of its magnets, ordered alloys and semimetals, every crystal of over 24 atoms, and those with Pr, Nd or a noble gas. Eleven electron barriers with those metals, seven of them Cr's, were then 0.77 eV off, or 0.43 without Cr on BN, which was 2.2 eV too low. Three more were stopped unfinished.", "properties": {"electron barrier": {"bar": "missed, with an error in a change of substrate of 0.63 eV, against a bar of 0.40 and 1.31 for predicting no change", "least_change_taken_as_resolved": "0.65 eV"}, "hole barrier": {"bar": "missed, with an error in a change of substrate of 0.80 eV, against a bar of 0.40 and 1.71 for predicting no change", "least_change_taken_as_resolved": "0.8 eV"}}, "failed": {"a barrier's change between two metals on one substrate": "an error of 0.44 eV, against a bar of 0.40 and 0.38 for predicting no change", "work of separation": "an error in a change of 1.04 J/m², against a bar of 0.45 and 0.54 for predicting no change"}}, "known_limit": "Against measurements of liquid metals on crystals with a gap, this method's works of separation did worse than predicting no change. They are those of ideal, clean faces, and can be many times the measured ones, above all on diamond, SiC and nitrides. Our DFT code often warns that a k-mesh, which is shifted off Γ, lacks the crystal's symmetry. For 107 bulk crystals with that warning, the HSE06 gaps were within 0.1 eV of VASP's. Its effect on the slabs is untested.", "warnings": ["Nothing tests how far the two crystals would react in time, or whether this interface could be grown. Other faces, endings or oxygen contents can give very different values."], "substrate": {"formula": "ZnSe", "space_group": "F-43m", "lattice_lengths_A": [5.645, 5.645, 5.645], "face": "(110)", "cells_in_the_ending": 1, "outer_planes_before_relaxing": "ZnSe, ZnSe at 2.0 Å", "on_the_relaxed_bare_face": "each element's outermost atom lies at a depth of 0.0 Å for Se and 0.6 Å for Zn", "hse06_gap_eV": 2.34, "r2scan_rvv10_gap_without_spin_orbit_coupling_eV": 1.87, "spin_orbit_coupling_included": true, "bare_ionisation_energy_eV": 6.18, "bare_electron_affinity_eV": 3.83}, "film": {"formula": "MgAg", "space_group": "Pm-3m", "lattice_lengths_A": [3.286, 3.286, 3.286], "face": "(110)", "cells_in_the_ending": 1, "outer_planes_before_relaxing": "MgAg, MgAg at 2.3 Å", "on_the_relaxed_bare_face": "each element's outermost atom lies at a depth of 0.0 Å for Mg and 0.3 Å for Ag", "note": "The lattice lengths are the unstrained crystal's, and the bare levels the strained film's.", "bare_work_function_eV": 4.17}, "fit": "3 cells of MgAg(110) on 2 of ZnSe(110), with [1-11] along [001], in 45.1 Å² and 70 atoms; the film is strained by −0.8% and −0.8% in the plane and +0.6% along its normal", "values": {"electron_barrier_eV": 0.72, "hole_barrier_eV": 1.62, "work_of_separation_J_per_m2": 0.89, "shortest_distance_across_A": 2.55, "interface_dipole_eV": -0.39}, "standard_errors": {}, "definitions": {"electron_barrier_eV": "The substrate's conduction edge less the Fermi level.", "hole_barrier_eV": "The Fermi level less the substrate's valence edge.", "work_of_separation_J_per_m2": "The energy to part the interface into two relaxed slabs, with the film still strained.", "shortest_distance_across_A": "The shortest distance between an atom of the substrate and one of the film.", "interface_dipole_eV": "How far joining raises the film's levels against the substrate's, from where a common vacuum level puts them."}, "search": ["the learned potential PET-MAD, with D3's dispersion, relaxed 32 placings, and has a work of separation of 1.03 J/m² for this one", "ZnSe ends, before relaxing and in one cell of its face, in ZnSe, ZnSe at 2.0 Å", "MgAg ends, before relaxing and in one cell of its face, in MgAg, MgAg at 2.3 Å"], "other_endings": [], "bonding": "shortest distance across 2.55 Å (Ag–Zn, the film's atom first); contacts within 1.17 times their covalent radii and 0.7 Å of both atoms' shortest: Ag–Zn 4.4 per nm² at 2.55–2.65 Å, Ag–Se 4.4 per nm² at 2.73–3.03 Å, Mg–Se 6.7 per nm² at 2.75–2.89 Å, Mg–Zn 8.9 per nm² at 2.79–3.06 Å", "structure": {"cell_A": [[0.0, 5.645, 0.0], [-7.983, 0.0, 0.0], [0.0, 0.0, 43.2]], "symbols": "Zn Se Zn Se Zn Se Zn Se Zn Se Zn Se Zn Se Zn Se Zn Se Zn Se Zn Se Zn Se Zn Se Zn Se Zn Se Zn Se Zn Se Zn Se Zn Se Zn Se Mg Ag Mg Ag Mg Ag Mg Ag Mg Ag Mg Ag Mg Ag Mg Ag Mg Ag Mg Ag Mg Ag Mg Ag Mg Ag Mg Ag Mg Ag", "substrate_atoms": 40, "positions_from_the_learned_potential_A": [[-2.0, 3.24, 7.33], [-0.0, 4.36, 6.7], [-3.99, 5.63, 8.77], [-2.0, 1.41, 8.87], [-1.99, 2.83, 10.87], [-3.99, 4.25, 10.83], [-3.99, 0.0, 12.84], [-2.0, 1.41, 12.84], [-2.0, 2.82, 14.84], [-3.99, 4.23, 14.84], [-3.99, 0.0, 16.83], [-2.0, 1.41, 16.83], [-2.0, 2.82, 18.83], [-3.99, 4.23, 18.83], [-3.98, 0.02, 20.79], [-1.99, 1.42, 20.83], [-1.99, 2.8, 22.83], [-3.99, 4.2, 22.77], [-3.98, 5.22, 24.95], [-2.04, 1.36, 24.84], [-5.99, 3.24, 7.33], [-3.99, 4.36, 6.7], [-7.98, 5.63, 8.77], [-5.99, 1.41, 8.87], [-5.99, 2.83, 10.87], [-7.98, 4.25, 10.83], [0.0, 0.0, 12.84], [-5.99, 1.41, 12.84], [-5.99, 2.82, 14.84], [0.0, 4.23, 14.84], [0.0, 0.0, 16.83], [-5.99, 1.41, 16.83], [-5.99, 2.82, 18.83], [0.0, 4.23, 18.83], [-0.02, 5.64, 20.81], [-6.0, 1.39, 20.81], [-6.0, 2.85, 22.73], [-0.0, 4.24, 22.84], [-7.88, 5.55, 24.89], [-5.97, 1.56, 24.8], [-6.95, 3.29, 36.5], [-6.95, 0.47, 36.25], [-5.63, 5.17, 34.02], [-0.31, 4.23, 34.12], [-6.96, 3.29, 31.75], [-6.96, 0.46, 31.75], [-5.62, 5.2, 29.54], [-0.3, 4.16, 29.34], [-6.93, 3.3, 26.68], [-6.97, 0.36, 27.32], [-1.63, 5.17, 36.5], [-1.63, 2.35, 36.25], [-0.3, 1.4, 34.02], [-2.97, 0.47, 34.12], [-1.64, 5.17, 31.75], [-1.64, 2.34, 31.75], [-0.3, 1.37, 29.5], [-2.95, 0.48, 29.36], [-1.68, 5.14, 27.01], [-1.58, 2.37, 27.32], [-4.29, 1.41, 36.5], [-4.29, 4.23, 36.25], [-2.97, 3.29, 34.02], [-5.63, 2.35, 34.12], [-4.3, 1.4, 31.75], [-4.3, 4.23, 31.75], [-2.99, 3.29, 29.48], [-5.68, 2.4, 29.16], [-4.23, 1.54, 26.91], [-4.33, 4.34, 27.31]], "relaxed_positions_A": [[-2.0, 3.24, 7.33], [-0.0, 4.36, 6.7], [-3.99, 5.63, 8.77], [-2.0, 1.41, 8.87], [-1.99, 2.83, 10.87], [-3.99, 4.25, 10.83], [-3.99, 0.0, 12.84], [-2.0, 1.41, 12.84], [-2.0, 2.82, 14.84], [-3.99, 4.23, 14.84], [-3.99, 0.0, 16.83], [-2.0, 1.41, 16.83], [-2.0, 2.82, 18.83], [-3.99, 4.23, 18.83], [-3.97, 0.02, 20.81], [-1.98, 1.42, 20.83], [-1.98, 2.8, 22.85], [-3.97, 4.22, 22.78], [-4.0, 5.23, 24.97], [-2.01, 1.33, 24.83], [-5.99, 3.24, 7.33], [-3.99, 4.36, 6.7], [-7.98, 5.63, 8.77], [-5.99, 1.41, 8.87], [-5.99, 2.83, 10.87], [-7.98, 4.25, 10.83], [0.0, 0.0, 12.84], [-5.99, 1.41, 12.84], [-5.99, 2.82, 14.84], [0.0, 4.23, 14.84], [0.0, 0.0, 16.83], [-5.99, 1.41, 16.83], [-5.99, 2.82, 18.83], [0.0, 4.23, 18.83], [-0.01, 5.64, 20.82], [-5.99, 1.39, 20.8], [-5.98, 2.86, 22.73], [0.0, 4.24, 22.82], [-7.87, 5.55, 24.9], [-5.96, 1.55, 24.78], [-6.97, 3.29, 36.58], [-6.97, 0.47, 36.33], [-5.64, 5.16, 34.1], [-0.32, 4.23, 34.2], [-6.98, 3.28, 31.83], [-6.98, 0.46, 31.83], [-5.63, 5.2, 29.59], [-0.31, 4.13, 29.36], [-6.93, 3.29, 26.67], [-7.0, 0.34, 27.36], [-1.65, 5.17, 36.58], [-1.65, 2.35, 36.33], [-0.32, 1.4, 34.1], [-2.98, 0.46, 34.2], [-1.65, 5.16, 31.83], [-1.65, 2.34, 31.83], [-0.32, 1.36, 29.56], [-2.98, 0.48, 29.4], [-1.72, 5.1, 27.01], [-1.57, 2.33, 27.34], [-4.31, 1.41, 36.58], [-4.31, 4.23, 36.33], [-2.98, 3.28, 34.1], [-5.65, 2.34, 34.2], [-4.32, 1.4, 31.83], [-4.32, 4.22, 31.83], [-3.01, 3.28, 29.52], [-5.69, 2.4, 29.19], [-4.25, 1.55, 26.93], [-4.36, 4.35, 27.34]], "largest_force_eV_per_A": 0.015}, "run_times": ["structure search with the learned potential PET-MAD and D3 (70 atoms): 83 s on 16 vCPUs (AMD EPYC).", "r²SCAN+rVV10 potentials and edges of a bulk crystal in our DFT code (2 atoms): 5 s on 16 vCPUs (Intel Xeon).", "HSE06 band edges of a bulk crystal in our DFT code (2 atoms): 6 s on 16 vCPUs (AMD EPYC).", "r²SCAN+rVV10 relaxation of a slab in our DFT code, 3 runs (30 to 70 atoms): 26 to 215 s each on 16 vCPUs (Intel Xeon).", "r²SCAN+rVV10 single point of a slab in our DFT code, 3 runs (30 to 70 atoms): 42 to 254 s each on 16 vCPUs (Intel Xeon)."]}